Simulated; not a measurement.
{"reaction": "Ru(dmbd)(CO)3 + OH → Ru(CH3C(CH2)C(CH2)CH2)(CO)3 + H2O", "what": "Abstraction in the gas: OH takes H from C.", "abbreviations": {"dmbd": "2,3-dimethylbutadiene, C6H10"}, "about": "One reaction of two uncharged molecules in the gas. The first is a precursor for atomic layer or chemical vapour deposition, a fragment of one or the product of its earlier exchanges, and the other a co-reactant, etchant, by-product or radical that it may meet. Such reactions run where doses overlap, and are only analogues of those on a surface. The reaction was listed by rule, so the same pair may react faster in another way, and its molecules may never have been made. Each is taken as a monomer, though some, such as BH3 and many of Al's, dimerise. Formulas show which atoms are joined, and no multiple bonds.", "method": {"program": "PySCF 2.15.1, in Gaussian basis sets with density fitting. Elements beyond Kr have scalar-relativistic core potentials, and lighter ones no relativity.", "search": "The learned potential OrbMol-v2 searched each molecule's shapes, conformers and spins. It sought the path from random guesses with the bonds half made, and by drawing the free molecules together, and followed each saddle down on both sides. Isomers of one complex are taken to interconvert freely.", "structures": "The lowest few forms of each molecule and the lowest path's saddles were relaxed in ωB97X-D3(BJ), in def2-TZVP with def2-SVP on C and H. So were that path's intermediates, and the reactants' complex and the deepest one where the potential binds them by over 34 kJ/mol, in one whole spin. That functional also gave the harmonic vibrations (by finite differences), the dipoles, the Mayer bond orders and the Hirshfeld charges, whose free atoms are spherical, spin-restricted Hartree–Fock ones. A structure that is marked as repeated is ωB97X-V's instead, as are its vibrations.", "energies": "Single points on those structures in def2-TZVPD, with no counterpoise correction. ωB97M-V is the main method, and each molecule has the spin that is lowest in it. Open shells are unrestricted, and so is a singlet saddle, pair's complex or molecule with a partly filled d shell, where ωB97X-D3(BJ) finds that lower. Those states were tested for stability only in that functional, from which the others start. The d⁰ molecules of Cr, Ru and Os were tested too, unless a doubt says otherwise, but are taken as open shells only where all four functionals prefer that by 8 kJ/mol or more, since exact exchange favours it. Other singlet molecules are restricted and untested. r²SCAN has no exact exchange, and usually puts barriers too low. Spin–orbit coupling is left out, but for the levels of free O, OH and halogen atoms, which are from separate first-order PBE0 runs in our DFT code.", "thermal_terms": "Ideal gases at 1 bar, of rigid rotors with unscaled harmonic vibrations, each in one conformer. The entropy of modes under about 100 cm⁻¹ is damped by Grimme's formula. All the methods share these terms.", "rates": "Transition-state theory from the free reactants over each saddle, with Eckart's tunnelling. That is in series with their meeting, as hard spheres 5 Å across, and with the products' parting, by detailed balance with such a meeting (or for a single product, with its falling apart at kT/h). They're forward rates, in the limit of high pressure, with any complex in a steady state. An error of 10 kJ/mol changes one eightfold at 300 °C. The shared entropies' error can be tenfold too, and isn't in the spread.", "starts": "The second search also started from like pairs' saddles."}, "known_errors": ["Against measurements on small molecules, ωB97M-V missed three of our five marks. Its reaction enthalpies are off by 7 kJ/mol on average (8%) in 27 cases with no transition metal, which passed, and by 20 (24%) in 14 with one, which missed. Its 16 rates of abstraction are off threefold on average, which passed. Its 12 other rates are off twentyfold, and their changes between like cases by 106%, which missed. The worst are its only two of transition metals: Ti(NMe2)4 with NH3 is ten million times too slow, for no known reason, and Fe(CO)4 with H2, which changes spin, 20,000 times too fast. Its 20 activation energies are off by 7 kJ/mol (42%), which missed. In that order CCSD(T), which lacks that Ti case, is off by 6%, 16%, elevenfold, eightfold and 21%. Four more cases have no calculated rate. Nearly all the rates are of silanes and germanes, and none is of Mo, W, Ru, Rh or Ir, nor of an exchange between centres, a silylation, an addition to an oxo or a transfer of O.", "In 47 random cases with a rate, most of them small, a separate search from other random starts gave one over ten times higher in 1 (2%), by 300,000 times, and over ten times lower in 2.", "DFT refines only the potential's lowest saddle for a stage, unless that fails. "], "molecules": {"Ru(dmbd)(CO)3": {"spin": "singlet", "reacting_bonds": ["C–H 1.10 Å, order 0.96"], "charges_e": ["Ru +0.29", "C -0.11"], "dipole_D": 2.75, "symmetry_number": 1}, "OH": {"spin": "doublet", "dipole_D": 1.75, "symmetry_number": 1}, "Ru(CH3C(CH2)C(CH2)CH2)(CO)3": {"spin": "doublet", "charges_e": ["Ru +0.29"], "dipole_D": 2.31, "symmetry_number": 1}, "H2O": {"spin": "singlet", "reacting_bonds": ["O–H 0.96 Å, order 1.00"], "dipole_D": 2.05, "symmetry_number": 2}}, "reaction_enthalpy_at_298_K_kJ_mol": {"ωB97M-V": -99.1, "PW6B95-D3(BJ)": -104.0, "PBE0-D3(BJ)": -102.4, "r²SCAN-D4": -110.8, "range": "11.7 kJ/mol, 11% of their mean size", "signs": "agree"}, "of_which_zero_point_kJ_mol": -2.8, "reaction_entropy_at_298_K_J_mol_K": 12.1, "ωB97M-V_reaction_free_energy_at_1_bar_kJ_mol": {"100 °C": -103.6, "200 °C": -105.0, "300 °C": -106.5, "400 °C": -108.0}, "paths": [{"whole_spin": "doublet", "tries": 226, "path": "The lowest that one search found. A lower one may exist.", "another_search": "Those tries were in two searches, and the other's path is 0.4 powers of ten slower at 300 °C in ωB97M-V.", "stages": [{"saddle_between": "the reactants' complex and the products' complex, by descents in DFT", "imaginary_mode_cm-1": "1686i", "enthalpy_over_the_free_reactants_at_298_K_kJ_mol": {"ωB97M-V": -13.3, "PW6B95-D3(BJ)": -23.8, "PBE0-D3(BJ)": -32.4, "r²SCAN-D4": -64.3, "range": "51.0 kJ/mol, 152% of their mean size", "signs": "agree"}, "of_which_zero_point_kJ_mol": -5.3, "entropy_at_298_K_J_mol_K": -148.7, "parting": ["C–H 1.41 Å, order 0.49"], "forming": ["O–H 1.19 Å, order 0.50"], "other_bonds_between_the_two": ["Ru–O 2.13 Å, order 0.50"], "charge_on_the_first_reactants_atoms_e": 0.12, "spin_on_them": 0.94, "structure_Å": "Ru 0.00 0.00 0.00; C -2.62 -0.49 -2.41; H -3.06 -1.23 -1.74; H -3.30 0.16 -2.96; C -1.22 -0.35 -2.56; C -0.71 0.73 -3.34; H -1.44 1.30 -3.92; H -0.24 1.48 -2.25; H 0.26 0.57 -3.84; C -0.34 -1.25 -1.81; C 1.05 -0.96 -1.62; H 1.71 -1.80 -1.37; H 1.54 -0.17 -2.20; C -0.81 -2.69 -1.62; H -1.78 -2.77 -1.10; H -0.91 -3.18 -2.60; H -0.07 -3.26 -1.04; C 1.52 0.62 1.00; O 2.44 0.94 1.59; C -0.17 -1.55 1.02; O -0.26 -2.49 1.67; C -1.54 0.80 0.89; O -2.44 1.28 1.41; O 0.25 1.75 -1.19; H -0.21 2.53 -0.85"}]}], "rates": {"°C": [100, 200, 300, 400], "log10_rate_constant_cm3_per_molecule_and_s": {"ωB97M-V": [-12.3, -12.5, -12.6, -12.6], "PW6B95-D3(BJ)": [-10.9, -11.4, -11.6, -11.8], "PBE0-D3(BJ)": [-9.8, -10.4, -10.9, -11.1], "r²SCAN-D4": [-9.3, -9.2, -9.2, -9.3], "range": [3.0, 3.3, 3.4, 3.3]}, "ωB97M-V_log10_chance_per_collision": [-3.1, -3.3, -3.4, -3.5], "ωB97M-V_limited_at_300_°C_by": "a saddle", "ωB97M-V_tunnelling_factor_at_the_highest_saddle": [1.0, 1.0, 1.0, 1.0]}, "doubts": ["Some of these results are doubtful; see the notes after them."], "notes_on_the_results": {"doubts": ["On the potential the doublet saddle's descent towards the products stops in a strained form, about 49 kJ/mol over them. The way between the two wasn't sought, so the barrier may be higher.", "Its highest saddle lies below the free reactants in electronic energy, where transition-state theory overstates the rate. No barrier was sought on the way into the complex before it."]}, "run_times": ["search over shapes, conformers and spins, with the learned potential OrbMol-v2, 4 runs (2 to 23 atoms): 9 to 163 s each on 4 vCPUs (AMD EPYC, Intel Xeon).", "ωB97X-D3(BJ) relaxations and vibrations, and single points in four functionals, in PySCF, 2 runs (22 to 23 atoms): 2,639 to 2,676 s each on 16 vCPUs (AMD EPYC, Intel Xeon).", "ωB97X-D3(BJ) relaxations and vibrations, and single points in four functionals, in PySCF, 2 runs (2 to 3 atoms): 7 to 18 s each on 4 vCPUs (AMD EPYC).", "search for a reaction's path, with the learned potential OrbMol-v2, 2 runs (25 atoms): 940 to 1,211 s each on 16 vCPUs (AMD EPYC, Intel Xeon).", "ωB97X-D3(BJ) saddle search and vibrations, and single points in four functionals, in PySCF, 2 runs (25 atoms): 4,400 to 9,379 s each on 16 vCPUs (AMD EPYC, Intel Xeon).", "ωB97X-D3(BJ) relaxation of a complex, its vibrations, and single points in four functionals, in PySCF, 2 runs (25 atoms): 5,883 to 6,170 s each on 16 vCPUs (AMD EPYC, Intel Xeon).", "ωB97X-V relaxation of a complex, its vibrations, and single points in four functionals, in PySCF (25 atoms): 7,317 s on 32 vCPUs (Intel Xeon)."]}